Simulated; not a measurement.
{"material": "Cmc2₁ Bi₂GeO₅(100) on Cmcm La₃TaO₇(100)", "family": "junctions of semiconductors and insulators", "design": {"substrate": "La3TaO7", "film": "Bi2GeO5", "fit": 1}, "method": "One abrupt interface between two stoichiometric slabs in vacuum, at 0 K, with the film strained to the substrate. Indices are on the axes of each space group's standard setting. Each crystal was relaxed beforehand in r²SCAN+rVV10 in VASP. The learned potential PET-MAD ranked its faces and endings, and with D3 chose the arrangement, and but for magnetic metals and some other magnets set the film's thinning and inner displacements and each slab's far face, which DFT holds as they are. r²SCAN+rVV10 in our DFT code (PAW, 480 eV, dipole correction) relaxed up to 6 Å on each side of the interface, and the same atoms of each slab alone, for up to three pairs of endings. The values are those of the pair with the highest work of separation less the cost of its two cuts, which is the potential's less what the bare slabs gain in DFT. That pair's bare film is then compared, by its shape, with a table, made once beforehand, of the substrates that this library's calculations relaxed for the same cut of its face. Here the most like of them lies clearly above the lowest in a cell that tiles this one, of those with no more paired anions. So the film is also started from that lowest slab, strained to fit, and relaxed and run in the same way as the search's. It ends 0.07 J/m² lower, so the work of separation, the film's bare levels and the dipole are that film's. The field that carries the film's band edges to the interface in the joined cell is still fitted with the search's own film. Band edges are those of the unstrained bulk crystals in HSE06, plus any spin–orbit shift, lined up by the atoms' potentials in each slab's middle, and followed to the interface along any field there. The spin–orbit shifts of Bi₂GeO₅ are HSE06's own, on that build. They're how far the whole zone's edges move, against the mean potential, when the coupling is turned on. The spin–orbit shifts of La₃TaO₇ are from r²SCAN in VASP.", "check_against_measurements": {"summary": "The valence offsets were compared with published measurements on 103 pairs, whatever face was measured, and the conduction offsets on 40, many of them derived from measured gaps. They were 0.91 and 0.93 eV off (root mean square). Half of the valence offsets were within 0.38 eV, but 19 missed by over 1 eV, and the worst by 3.9 eV. Sorted afterwards, those with a face that is said to be made neutral by a partly filled plane, or with a warning of a field, did no better than predicting no change, and those with a gap of over 6 eV were about 1.2 eV off. The work and the dipole are unchecked. About a fifth of the library was added after this comparison: most of its magnets, ordered alloys and semimetals, every crystal of over 24 atoms, and those with Pr, Nd or a noble gas.", "properties": {"valence offset": {"bar": "missed, with a mean error in a change of 0.92 eV, against a bar of 0.35 and 1.76 for predicting no change", "least_change_taken_as_resolved": "0.95 eV"}, "conduction offset": {"bar": "missed, with a mean error in a change of 0.70 eV, against a bar of 0.35 and 1.42 for predicting no change", "least_change_taken_as_resolved": "0.95 eV"}}}, "known_limit": "Our DFT code often warns that a k-mesh, which is shifted off Γ, lacks the crystal's symmetry. For 107 bulk crystals with that warning, the HSE06 gaps were within 0.1 eV of VASP's. Its effect on the slabs is untested.", "warnings": ["Nothing tests how far the two crystals would react in time, or whether this interface could be grown. Other faces, endings or oxygen contents can give very different values."], "caution": "Some of these results are doubtful; see the notes after them.", "substrate": {"formula": "La3TaO7", "space_group": "Cmcm", "lattice_lengths_A": [11.17, 7.529, 7.749], "face": "(100)", "cells_in_the_ending": 1, "outer_planes_before_relaxing": "La₂, O₆ at 1.1 Å, La₂Ta₂O₂ at 2.5 Å", "on_the_relaxed_bare_face": "each element's outermost atom lies at a depth of 0.0 Å for La, 0.5 Å for O and 2.4 Å for Ta", "hse06_gap_eV": 4.93, "r2scan_rvv10_gap_without_spin_orbit_coupling_eV": 3.94, "spin_orbit_coupling_included": true, "bare_ionisation_energy_eV": 3.94, "bare_electron_affinity_eV": -0.99}, "film": {"formula": "Bi2GeO5", "space_group": "Cmc2_1", "lattice_lengths_A": [15.671, 5.484, 5.356], "face": "(100)", "cells_in_the_ending": 1, "outer_planes_before_relaxing": "O₂, Bi₂ at 1.3 Å, O₂ at 2.4 Å (the cut goes through a plane of O₄, and leaves it partly filled, with O₂)", "on_the_relaxed_bare_face": "each element's outermost atom lies at a depth of 0.0 Å for Bi, 0.1 Å for O and 3.7 Å for Ge", "note": "The lattice lengths are the unstrained crystal's, and the bare levels the strained film's.", "hse06_gap_eV": 3.43, "r2scan_rvv10_gap_without_spin_orbit_coupling_eV": 2.92, "spin_orbit_coupling_included": true, "bare_ionisation_energy_eV": 6.4, "bare_electron_affinity_eV": 2.96}, "fit": "2 cells of Bi₂GeO₅(100) on 1 of La₃TaO₇(100), with [011] along [010], in 58.3 Å² and 184 atoms; the film is strained by +1.5% and −2.2% in the plane and +0.7% along its normal", "values": {"valence_offset_eV": 0.07, "conduction_offset_eV": -1.43, "work_of_separation_J_per_m2": 1.46, "shortest_distance_across_A": 2.17, "interface_dipole_eV": 2.52, "alignment": "between types I and II, as the two valence edges are nearly level"}, "standard_errors": {}, "definitions": {"valence_offset_eV": "The film's valence edge less the substrate's.", "conduction_offset_eV": "The film's conduction edge less the substrate's.", "work_of_separation_J_per_m2": "The energy to part the interface into two relaxed slabs, with the film still strained.", "shortest_distance_across_A": "The shortest distance between an atom of the substrate and one of the film.", "interface_dipole_eV": "How far joining raises the film's levels against the substrate's, from where a common vacuum level puts them."}, "search": ["the learned potential PET-MAD, with D3's dispersion, relaxed 32 placings, and has a work of separation of 1.05 J/m² for this one, against its own bare slabs", "La₃TaO₇ ends, before relaxing and in one cell of its face, in La₂, O₆ at 1.1 Å, La₂Ta₂O₂ at 2.5 Å", "Bi₂GeO₅ ends, before relaxing and in one cell of its face, in O₂, Bi₂ at 1.3 Å, O₂ at 2.4 Å (the cut goes through a plane of O₄, and leaves it partly filled, with O₂)"], "other_endings": [], "bonding": "shortest distance across 2.17 Å (Bi–O, the film's atom first); contacts within 1.17 times their covalent radii and 0.7 Å of both atoms' shortest: Bi–O 5.1 per nm² at 2.17–2.46 Å, O–La 6.9 per nm² at 2.38–2.50 Å", "structure": {"cell_A": [[7.529, 0.0, 0.0], [0.0, 7.749, 0.0], [0.0, 0.0, 60.48]], "symbols": "La La O O O O O O La La Ta Ta O O O O O O O O La La La La O O O O O O La La Ta Ta O O O O O O O O La La La La O O O O O O La La Ta Ta O O O O O O O O La La La La O O O O O O La La Ta Ta O O O O O O O O La La O O Bi Bi O O Ge Ge O O O O Bi Bi O O O O Bi Bi O O Ge Ge O O O O Bi Bi O O O O Bi Bi O O Ge Ge O O O O Bi Bi O O O O Bi Bi O O Ge Ge O O O O Bi Bi O O O O Bi Bi O O Ge Ge O O O O Bi Bi O O O O Bi Bi O O Ge Ge O O O O Bi Bi O O", "substrate_atoms": 88, "positions_from_the_learned_potential_A": [[1.25, 5.81, 6.98], [6.27, 1.94, 6.99], [3.27, 5.81, 7.59], [4.25, 1.94, 7.58], [1.34, 3.71, 7.88], [1.35, 0.16, 7.88], [6.18, 4.04, 7.88], [6.18, 7.59, 7.87], [3.77, 7.75, 8.96], [3.76, 3.87, 8.96], [0.0, 0.0, 9.34], [7.53, 3.87, 9.34], [7.05, 1.94, 9.32], [0.47, 5.81, 9.31], [6.13, 4.15, 10.66], [6.13, 7.47, 10.66], [1.41, 3.6, 10.66], [1.4, 0.28, 10.66], [3.92, 1.94, 10.52], [3.61, 5.81, 10.53], [5.93, 1.94, 11.74], [1.6, 5.81, 11.75], [5.27, 5.81, 12.23], [2.26, 1.94, 12.23], [7.34, 5.81, 13.32], [0.19, 1.94, 13.32], [5.16, 3.61, 13.38], [5.16, 0.27, 13.38], [2.37, 4.14, 13.38], [2.37, 7.48, 13.38], [0.0, 0.0, 14.77], [0.0, 3.87, 14.77], [3.76, 0.0, 14.77], [3.76, 3.87, 14.77], [3.28, 1.94, 14.77], [4.25, 5.81, 14.77], [2.37, 4.14, 16.16], [2.37, 7.48, 16.16], [5.16, 3.61, 16.16], [5.16, 0.27, 16.16], [0.19, 1.94, 16.22], [7.34, 5.81, 16.22], [2.26, 1.94, 17.3], [5.27, 5.81, 17.3], [1.51, 5.81, 17.82], [6.02, 1.94, 17.82], [3.57, 5.81, 18.9], [3.96, 1.94, 18.9], [1.4, 3.61, 18.96], [1.4, 0.27, 18.96], [6.13, 4.14, 18.96], [6.13, 7.48, 18.96], [3.76, 0.0, 20.35], [3.76, 3.87, 20.35], [0.0, 0.0, 20.35], [0.0, 3.87, 20.35], [7.04, 1.94, 20.35], [0.49, 5.81, 20.35], [6.13, 4.14, 21.74], [6.13, 7.48, 21.74], [1.4, 3.61, 21.74], [1.4, 0.27, 21.74], [3.96, 1.94, 21.8], [3.57, 5.81, 21.8], [6.02, 1.94, 22.89], [1.51, 5.81, 22.89], [5.33, 5.85, 23.43], [2.2, 1.97, 23.43], [7.36, 5.87, 24.56], [0.17, 2.0, 24.57], [4.85, 3.56, 24.16], [5.32, 0.3, 24.65], [2.24, 4.17, 24.61], [2.74, 7.43, 24.11], [7.21, 0.19, 26.23], [0.3, 4.05, 26.21], [3.68, 7.64, 25.79], [3.84, 3.77, 25.8], [3.3, 1.88, 25.76], [4.24, 5.76, 25.79], [2.63, 3.96, 27.36], [2.09, 7.53, 26.85], [5.37, 3.66, 26.94], [4.79, 0.1, 27.44], [0.41, 2.0, 27.61], [7.08, 5.87, 27.53], [2.46, 1.74, 28.18], [5.1, 5.63, 28.22], [6.28, 6.63, 53.49], [1.53, 7.7, 53.5], [7.29, 0.48, 52.6], [3.09, 1.0, 52.61], [5.29, 5.35, 51.11], [4.04, 2.75, 51.12], [5.23, 2.23, 49.98], [4.82, 6.58, 49.99], [3.06, 6.83, 50.27], [5.49, 0.47, 50.27], [4.76, 2.51, 48.33], [5.11, 6.11, 48.34], [3.19, 0.84, 47.34], [7.14, 0.62, 47.31], [1.36, 0.59, 46.05], [6.93, 6.49, 46.07], [5.05, 0.68, 45.99], [3.24, 6.4, 46.02], [5.26, 2.56, 44.75], [5.07, 6.65, 44.73], [3.27, 0.11, 43.62], [6.42, 0.67, 43.62], [7.16, 0.34, 42.09], [2.94, 0.85, 42.09], [4.95, 5.09, 42.09], [3.77, 2.45, 42.09], [6.42, 0.66, 40.56], [3.27, 0.12, 40.55], [5.07, 6.65, 39.45], [5.25, 2.56, 39.42], [3.24, 6.4, 38.16], [5.05, 0.68, 38.18], [6.93, 6.49, 38.11], [1.36, 0.59, 38.13], [7.14, 0.62, 36.86], [3.19, 0.84, 36.84], [5.12, 6.12, 35.77], [4.8, 2.54, 35.78], [5.3, 2.24, 34.16], [4.84, 6.62, 34.15], [3.08, 6.86, 33.8], [5.52, 0.49, 33.8], [4.16, 2.76, 32.94], [5.29, 5.44, 32.94], [3.22, 0.93, 31.69], [7.41, 0.58, 31.34], [1.69, 0.11, 30.47], [6.37, 6.7, 30.53], [2.51, 2.76, 53.49], [5.29, 3.82, 53.5], [3.53, 4.35, 52.6], [6.86, 4.87, 52.61], [1.52, 1.48, 51.11], [0.28, 6.63, 51.12], [1.47, 6.11, 49.98], [1.06, 2.71, 49.99], [6.83, 2.96, 50.27], [1.72, 4.34, 50.27], [1.0, 6.38, 48.33], [1.34, 2.24, 48.34], [6.95, 4.71, 47.34], [3.37, 4.5, 47.31], [5.13, 4.47, 46.05], [3.16, 2.61, 46.07], [1.28, 4.55, 45.99], [7.01, 2.53, 46.02], [1.49, 6.43, 44.75], [1.31, 2.78, 44.73], [7.03, 3.98, 43.62], [2.66, 4.54, 43.62], [3.39, 4.21, 42.09], [6.71, 4.73, 42.09], [1.18, 1.22, 42.09], [0.0, 6.32, 42.09], [2.66, 4.54, 40.56], [7.03, 3.99, 40.55], [1.3, 2.78, 39.45], [1.49, 6.43, 39.42], [7.01, 2.53, 38.16], [1.28, 4.55, 38.18], [3.17, 2.62, 38.11], [5.13, 4.47, 38.13], [3.38, 4.49, 36.86], [6.95, 4.72, 36.84], [1.37, 2.27, 35.76], [0.95, 6.44, 35.71], [1.47, 6.15, 34.1], [1.07, 2.74, 34.14], [6.86, 2.98, 33.77], [1.73, 4.38, 33.78], [0.4, 6.68, 32.82], [1.55, 1.56, 32.94], [6.89, 4.96, 31.51], [3.5, 4.36, 31.58], [5.22, 4.17, 30.46], [2.79, 2.66, 30.6]], "relaxed_positions_A": [[1.25, 5.81, 6.98], [6.27, 1.94, 6.99], [3.27, 5.81, 7.59], [4.25, 1.94, 7.58], [1.34, 3.71, 7.88], [1.35, 0.16, 7.88], [6.18, 4.04, 7.88], [6.18, 7.59, 7.87], [3.77, 7.75, 8.96], [3.76, 3.87, 8.96], [0.0, 0.0, 9.34], [7.53, 3.87, 9.34], [7.05, 1.94, 9.32], [0.47, 5.81, 9.31], [6.13, 4.15, 10.66], [6.13, 7.47, 10.66], [1.41, 3.6, 10.66], [1.4, 0.28, 10.66], [3.92, 1.94, 10.52], [3.61, 5.81, 10.53], [5.93, 1.94, 11.74], [1.6, 5.81, 11.75], [5.27, 5.81, 12.23], [2.26, 1.94, 12.23], [7.34, 5.81, 13.32], [0.19, 1.94, 13.32], [5.16, 3.61, 13.38], [5.16, 0.27, 13.38], [2.37, 4.14, 13.38], [2.37, 7.48, 13.38], [0.0, 0.0, 14.77], [0.0, 3.87, 14.77], [3.76, 0.0, 14.77], [3.76, 3.87, 14.77], [3.28, 1.94, 14.77], [4.25, 5.81, 14.77], [2.37, 4.14, 16.16], [2.37, 7.48, 16.16], [5.16, 3.61, 16.16], [5.16, 0.27, 16.16], [0.19, 1.94, 16.22], [7.34, 5.81, 16.22], [2.26, 1.94, 17.3], [5.27, 5.81, 17.3], [1.51, 5.81, 17.82], [6.02, 1.94, 17.82], [3.57, 5.81, 18.9], [3.96, 1.94, 18.9], [1.4, 3.61, 18.96], [1.4, 0.27, 18.96], [6.13, 4.14, 18.96], [6.13, 7.48, 18.96], [3.76, 0.0, 20.35], [3.76, 3.87, 20.35], [0.0, 0.0, 20.35], [0.0, 3.87, 20.35], [7.04, 1.94, 20.35], [0.49, 5.81, 20.35], [6.13, 4.14, 21.74], [6.13, 7.48, 21.74], [1.4, 3.61, 21.74], [1.4, 0.27, 21.74], [3.96, 1.94, 21.8], [3.57, 5.81, 21.8], [6.02, 1.94, 22.89], [1.51, 5.81, 22.89], [5.27, 5.78, 23.43], [2.2, 1.98, 23.36], [7.38, 5.77, 24.54], [0.2, 1.95, 24.56], [5.3, 3.65, 24.62], [5.3, 0.21, 24.67], [2.62, 4.24, 24.35], [2.49, 7.47, 24.4], [7.56, -0.08, 25.99], [-0.17, 3.89, 26.09], [3.71, 7.77, 25.84], [3.72, 3.87, 25.9], [3.32, 1.95, 25.69], [4.21, 5.84, 26.02], [2.25, 3.94, 27.15], [2.23, 7.6, 27.09], [5.08, 3.56, 27.38], [4.8, 0.52, 27.58], [0.06, 1.86, 27.57], [6.95, 5.88, 27.41], [2.29, 1.82, 28.34], [5.04, 5.86, 28.4], [7.12, 6.91, 53.42], [2.37, 7.98, 53.43], [8.13, 0.76, 52.53], [3.93, 1.28, 52.55], [6.13, 5.63, 51.05], [4.88, 3.03, 51.05], [6.07, 2.51, 49.91], [5.66, 6.86, 49.92], [3.9, 7.11, 50.21], [6.33, 0.75, 50.2], [5.6, 2.79, 48.27], [5.95, 6.39, 48.27], [4.02, 1.12, 47.28], [7.97, 0.9, 47.25], [2.2, 0.87, 45.98], [7.77, 6.77, 46.01], [5.89, 0.96, 45.93], [4.08, 6.68, 45.95], [6.1, 2.84, 44.68], [5.91, 6.93, 44.66], [4.1, 0.39, 43.55], [7.26, 0.95, 43.56], [8.0, 0.62, 42.03], [3.78, 1.13, 42.02], [5.79, 5.37, 42.03], [4.6, 2.73, 42.03], [7.26, 0.94, 40.49], [4.1, 0.4, 40.49], [5.91, 6.93, 39.39], [6.09, 2.84, 39.36], [4.08, 6.68, 38.09], [5.89, 0.96, 38.12], [7.77, 6.77, 38.04], [2.2, 0.87, 38.06], [7.98, 0.9, 36.8], [4.03, 1.12, 36.77], [6.0, 6.19, 35.69], [5.36, 2.88, 35.61], [6.15, 2.48, 34.12], [5.7, 6.96, 34.16], [3.94, 7.3, 34.16], [6.57, 0.75, 34.18], [5.31, 2.62, 32.61], [6.02, 6.07, 32.71], [3.01, 0.7, 31.63], [5.9, 1.84, 28.93], [1.52, 0.57, 30.22], [5.93, 7.53, 30.04], [3.35, 3.04, 53.42], [6.13, 4.1, 53.43], [4.37, 4.63, 52.53], [7.7, 5.15, 52.55], [2.36, 1.76, 51.05], [1.11, 6.91, 51.05], [2.31, 6.39, 49.91], [1.89, 2.99, 49.92], [7.67, 3.24, 50.21], [2.56, 4.62, 50.2], [1.83, 6.66, 48.27], [2.18, 2.52, 48.27], [7.79, 4.99, 47.28], [4.21, 4.78, 47.25], [5.96, 4.75, 45.98], [4.0, 2.89, 46.01], [2.12, 4.83, 45.93], [7.85, 2.81, 45.95], [2.33, 6.71, 44.68], [2.15, 3.06, 44.66], [7.87, 4.26, 43.55], [3.5, 4.82, 43.56], [4.23, 4.49, 42.03], [7.55, 5.01, 42.02], [2.02, 1.5, 42.03], [0.84, 6.6, 42.03], [3.5, 4.82, 40.49], [7.87, 4.27, 40.49], [2.14, 3.06, 39.39], [2.33, 6.71, 39.36], [7.85, 2.81, 38.09], [2.12, 4.83, 38.12], [4.0, 2.9, 38.04], [5.96, 4.75, 38.06], [4.21, 4.77, 36.8], [7.79, 5.0, 36.77], [2.19, 2.3, 35.61], [1.67, 6.76, 35.75], [2.36, 6.45, 34.2], [1.83, 3.11, 34.12], [7.63, 3.46, 34.07], [2.68, 4.69, 34.11], [1.59, 7.06, 32.77], [2.31, 2.48, 32.58], [7.32, 6.32, 30.99], [4.28, 4.08, 31.57], [5.92, 4.63, 30.31], [3.76, 2.54, 30.18]], "largest_force_eV_per_A": 0.054}, "notes_on_the_results": {"warnings": ["Bi₂GeO₅'s bare levels, and so the dipole, are those of its partly filled plane, and may be far from a real surface's. So may the line-up, where the crystals hardly bond.", "The joined cell has rearranged, moving an atom of Bi in Bi₂GeO₅ by 3.4 Å, and another search could end elsewhere.", "Alone, the slab of Bi₂GeO₅ has rearranged, moving an atom of O by 2.6 Å. Its bare levels are that slab's, and the work is measured against it.", "The joined cell is the search's own, and wasn't started again from the lower bare film, so it may not be the lowest. A lower one would have a higher work, and could have another line-up and dipole.", "The comparison with measurements had each search's own bare slabs and joined cell, so it doesn't test a work that is found this way.", "The comparison with measurements had no search of the whole zone, and took every spin–orbit shift from r²SCAN, so it doesn't test how the edges of Bi₂GeO₅ are found here."]}, "run_times": ["structure search with the learned potential PET-MAD and D3 (184 atoms): 663 s on 16 vCPUs (AMD EPYC).", "r²SCAN+rVV10 potentials and edges of a bulk crystal in our DFT code, 2 runs (16 to 22 atoms): 7 to 19 s each on 16 vCPUs (AMD EPYC).", "HSE06 band edges of a bulk crystal in our DFT code (22 atoms): 7 s on 60 vCPUs (AMD EPYC).", "HSE06 band edges of a bulk crystal in our DFT code (16 atoms): 34 s on 16 vCPUs (Intel Xeon).", "r²SCAN+rVV10 relaxation of a slab in our DFT code, 4 runs (88 to 184 atoms): 84 to 1,847 s each on 16 vCPUs (Intel Xeon).", "r²SCAN+rVV10 single point of a slab in our DFT code (184 atoms): 226 s on 60 vCPUs (Intel Xeon).", "r²SCAN+rVV10 single point of a slab in our DFT code, 2 runs (88 to 96 atoms): 132 to 158 s each on 16 vCPUs (Intel Xeon).", "r²SCAN+rVV10 relaxation of the film that starts from the table's slab in our DFT code (96 atoms): 120 s on 16 vCPUs (Intel Xeon).", "r²SCAN+rVV10 single point of the film that starts from the table's slab in our DFT code (96 atoms): 127 s on 16 vCPUs (Intel Xeon).", "HSE06 band edges of La₃TaO₇, at listed points and over the zone, in our DFT code (22 atoms): 24 s on 16 vCPUs (AMD EPYC).", "HSE06 band edges of Bi₂GeO₅, at listed points and over the zone, in our DFT code (16 atoms): 24 s on 16 vCPUs (Intel Xeon).", "HSE06 band edges of Bi₂GeO₅ over the zone, without and with spin–orbit coupling, each started from r²SCAN, in our DFT code (16 atoms): 368 s on 16 vCPUs (Intel Xeon)."]}